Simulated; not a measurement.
{"formula": "Zn2(TeO3)F2", "space_group": "Pnma", "property": "Bader charges", "method": {"name": "r²SCAN, with Bader's analysis of the density", "program": "our DFT code", "known_error": "In our tests on over 100 crystals, our DFT code's and VASP's mean charges of an element differed by 0.01 e in the median, and by about 0.3 e at most, in perchlorates, where our DFT code's match a calculation with all the electrons."}, "notes": ["A Bader charge is not an oxidation state: in a salt it's usually smaller, and in an alloy it also counts how the atoms share the space.", "Our own script averages the atoms' charges, and gives any maximum of the density on a bond between two like atoms of a non-metal or metalloid to those atoms.", "The values leave out spin–orbit coupling.", "The remaining notes are on the crystal's structure and ground state.", "The gap in r²SCAN is typically 20 to 30% too narrow, by our tests."], "structure": {"cell": {"a": 7.452, "b": 10.166, "c": 5.246}, "sites": [["Zn", "8d", 0.0835, 0.0694, 0.2415], ["Te", "4c", 0.3003, 0.25, 0.6851], ["O", "4c", 0.1489, 0.25, 0.3896], ["O", "8d", 0.0413, 0.6166, 0.086], ["F", "8d", 0.162, 0.5421, 0.5701]], "relaxed_in": "r²SCAN", "starting_structure": "a guess, made by putting other elements into another crystal's structure, and relaxing or resizing it with learned potentials"}, "values": {"mean_charges_e": {"Zn": 1.46, "Te": 2.4, "O": -1.24, "F": -0.8}, "mean_basin_volumes_Å3": {"Zn": 8.9, "Te": 17.1, "O": 13.3, "F": 12.3}}, "ground_state": {"method": "r²SCAN", "program": "our DFT code", "energy_above_hull_meV_per_atom": 0, "magnetic_order": "none"}, "run_times": {"this_property": ["Our DFT code, r²SCAN single point with Bader charges (32 atoms, 96 k-points): 18 s on 16 vCPUs (AMD EPYC)."]}}